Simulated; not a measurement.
{"property": "local vibrational modes of a defect", "host": "wurtzite AlN", "formula": "AlN", "defect": "a vacancy of Al paired with an interstitial H", "symbol": "v_Al–H_i", "charge": "-2", "space_group_of_the_host": "P6_3mc", "series": ["Local modes of an interstitial H paired with another defect, in wurtzite AlN", "Local modes of v_Al–H_i in wurtzite AlN, by charge", "Local modes of v_Al–H_i(-2) across hosts"], "method": "Every value is calculated by DFT, and not measured, in the plane-wave PAW program VASP 6.6.1, and is in the meta-GGA r²SCAN unless it's under another method's name. The cell has 72 sites, on the lattice of r²SCAN in our DFT code, with one mean-value k-point, a cutoff of 500 eV and the PAW files Al, H_GW and N_GW_new. Its charge has a uniform background, and its forces no correction for that. Each run began with a rough one in PBEsol, from neutral atoms, whose mismatch in charge can set off a BRMIX warning there. The form and spin that it starts from were the lowest at this charge in HSE06, in a search of many sites, shapes and spins in our DFT code, on an earlier build, in which this charge is stable for some Fermi levels. That leaves out states whose carrier spreads into the host's bands. Such a search misses a lower form in about 4% of cases. r²SCAN relaxed that start, and moved the light atom (H#1) by ±0.02 Å along three axes. The other force constants began as the perfect supercell's in r²SCAN, with guessed springs for new bonds. Those that a local mode needs were then calculated, by further moves along it, until at least 95% of it lay along calculated moves. That analysis is by our own code. To compare methods, the screened hybrid HSE06 and the GGAs PBEsol and RPBE were each set to relax the defect in that cell, and to move it there along the highest of those modes, up to three (only the highest of a degenerate set), allowing for a small change in their shape. All keep that one lattice. Each method's own would change its values. A stretch's anharmonic levels solve Schrödinger's equation on r²SCAN's curve along that mode alone. That leaves out its coupling to bends, rotation and the neighbours' own motion, which matters most for H between two atoms or in a strong hydrogen bond. There is no dispersion term, spin–orbit coupling, temperature or zero-point expansion of the lattice.", "lab_check": "For modes of H, r²SCAN passed a check against 43 measured lines, mostly stretches, in Si, Ge, III–V and II–VI compounds and oxides. Taking the anharmonic fundamental where one is given, it was 3.3% off on average and 12% at worst, and its changes between defects in one host were 15% off, with the right sign in all 61 that were over 3%. Ten of those stretches have only a harmonic value, which was 5% too high on average. With the same anharmonic shifts, HSE06 was about 4% off (mostly too high), PBEsol 6% (mostly too low) and RPBE 3%. Over both H and heavier atoms, 45 isotope shifts were 4.6% off. Most of the measured lines were read in abstracts, reviews and tables, and no mode in a gap of the host's bands was among them.", "known_error": "In 95 defects in oxides, nitrides and other crystals with wide gaps, a cell of about twice this size changed local modes by 0.5% on average and 2.6% at most, but for one that relaxed otherwise. A 2×2×2 k-mesh changed those of about 120 defects by 0.2% on average and 3% at most. Harder PAW files at 950 eV changed 115 defects' modes by 0.5% on average and 7% at most. Moving every atom changed three defects' by at most 0.2%. A mode near a band's edge can count as local in one cell and not in another, and one can be missed if it's weakly localised, above all in a gap, or if it lies mostly on a displaced neighbour. Under 1,000 cm⁻¹ HSE06's values, which come from its forces, are now and then rough. ", "definitions": "A local mode here lies outside the perfect crystal's phonon bands (over 1% above their top, or in a gap and 2.5% clear of them), and has at least 30% of its kinetic energy on the light atoms and their neighbours. The defect's other atoms may have modes of their own, which are given apart, and only where they were calculated and lie over 2% above the bands. The point group is that of the atoms within about 3 Å of the defect, to 0.05 Å. Modes that it makes degenerate are given as one, at their mean, since the cell's shape and its k-points can split them, and can lower the point group too. Wavenumbers are harmonic unless they're called anharmonic, and are for each element's commonest isotope. Whether a mode shows in infrared absorption or Raman scattering isn't calculated. A light atom's force constants and own wavenumbers are with every other atom held, along its three principal axes, and aren't lines of a spectrum. Its quartiles are those of the wavenumbers among which its kinetic energy along that axis is shared once all atoms move. Inside the host's bands these are rough, since they rest mostly on the perfect crystal's force constants, and are no sharp lines. A small v is a vacancy.", "structure_in_r²SCAN": {"shape": "One H lies between the sites, with 1 N at 1.03 Å. A 4-fold site of Al is empty, 0.93 Å from the H.", "point_group": "Cs", "atoms_Å": {"H#1": "0.000 0.000 0.000", "N#2": "-0.006 0.981 -0.330", "N#3": "1.700 -1.844 -0.357"}, "largest_force_left_eV/Å": 0.005}, "electrons_in_r²SCAN": {"net_spin_μB": 0, "least_gap_within_one_spin_at_the_k_point_eV": 4.61, "energies_of_other_net_spins_above_it_unrelaxed_eV": {"2 μB": 4.81}}, "top_of_the_host's_phonon_bands_in_r²SCAN": "898 cm⁻¹, from the force constants of a perfect cell of 160 sites. Those lack the long-range field of the longest longitudinal optical waves, which may lie higher, or in a gap. Without that field a gap among the optical bands can also close, and a mode in it then isn't listed.", "local_modes": [{"r²SCAN_wavenumber_cm⁻¹": 3226, "degeneracy": 1, "lies": "259% above the host's phonon bands", "motion": "It mainly stretches N#2–H#1.", "shares_of_its_kinetic_energy": {"H#1": 0.94, "N#2": 0.06}, "moves_for_a_longest_of_1": {"H#1": "0.01 -0.95 0.32", "N#2": "0.00 0.07 -0.02"}, "changes_of_bonds_with_those_moves": {"H#1–N#2": 1.07}, "direction_of_H#1's_move": "71° from the c axis", "isotopes_in_r²SCAN": [{"change": "D in place of H at H#1", "wavenumber_cm⁻¹": 2356, "shift_cm⁻¹": -870.2, "ratio_of_H's_to_D's": 1.369}, {"change": "¹⁵N in place of ¹⁴N at N#2", "wavenumber_cm⁻¹": 3219, "shift_cm⁻¹": -6.9}], "anharmonic_in_r²SCAN": {"fundamental_cm⁻¹": 3053, "change_from_the_harmonic_%": -5.4, "first_overtone_cm⁻¹": 5925, "fundamental_with_D_cm⁻¹": 2264, "ratio_of_H's_to_D's": 1.348, "change_in_N#2–H#1_in_Å_and_energy_in_eV": ["-0.268 2.531", "-0.134 0.443", "0.000 0.000", "0.134 0.242", "0.268 0.733", "0.403 1.262", "0.537 1.730"]}, "by_method_cm⁻¹": {"r²SCAN": 3226, "HSE06": 3273, "PBEsol": 3077, "RPBE": 3173}, "methods'_range_as_%_of_their_mean": 6.1}, {"r²SCAN_wavenumber_cm⁻¹": 1017, "degeneracy": 1, "lies": "13% above the host's phonon bands", "motion": "H#1 moves across its bond to N#2: a bend, or wag.", "shares_of_its_kinetic_energy": {"H#1": 0.84, "N#2": 0.1}, "moves_for_a_longest_of_1": {"H#1": "-0.06 -0.32 -0.95", "N#2": "0.00 0.03 0.09"}, "direction_of_H#1's_move": "19° from the c axis", "isotopes_in_r²SCAN": [{"change": "D in place of H at H#1", "no_value": "It then mixes with other modes, or no longer counts as local."}, {"change": "¹⁵N in place of ¹⁴N at N#2", "wavenumber_cm⁻¹": 1013, "shift_cm⁻¹": -3.1}], "by_method_cm⁻¹": {"r²SCAN": 1017, "HSE06": 1015, "PBEsol": 981, "RPBE": 988}, "methods'_range_as_%_of_their_mean": 3.6}, {"r²SCAN_wavenumber_cm⁻¹": 993, "degeneracy": 1, "lies": "11% above the host's phonon bands", "motion": "H#1 moves across its bond to N#2: a bend, or wag.", "shares_of_its_kinetic_energy": {"H#1": 0.8, "N#2": 0.12}, "moves_for_a_longest_of_1": {"H#1": "-1.00 0.01 0.05", "N#2": "0.10 0.00 -0.01"}, "direction_of_H#1's_move": "87° from the c axis", "isotopes_in_r²SCAN": [{"change": "D in place of H at H#1", "no_value": "It then mixes with other modes, or no longer counts as local."}, {"change": "¹⁵N in place of ¹⁴N at N#2", "wavenumber_cm⁻¹": 989, "shift_cm⁻¹": -3.8}], "by_method_cm⁻¹": {"r²SCAN": 993, "HSE06": 998, "PBEsol": 951, "RPBE": 973}, "methods'_range_as_%_of_their_mean": 4.8}], "light_atoms_in_r²SCAN": [{"atom": "H#1", "neighbours_Å": {"N#2": 1.035}, "nearest_N_O_or_F_that_it_faces": "N#3, at 2.53 Å from it and 3.30 Å from N#2, with an angle of 130° at the H", "principal_axes": [{"axis": "-0.01 0.95 -0.32", "force_constant_eV/Å²": 36.1, "own_wavenumber_cm⁻¹": 3122, "quartiles_cm⁻¹": [3230, 3230, 3230]}, {"axis": "-0.07 -0.32 -0.95", "force_constant_eV/Å²": 3.48, "own_wavenumber_cm⁻¹": 969, "quartiles_cm⁻¹": [1020, 1020, 1020]}, {"axis": "1.00 -0.02 -0.07", "force_constant_eV/Å²": 3.26, "own_wavenumber_cm⁻¹": 938, "quartiles_cm⁻¹": [990, 990, 990]}], "harmonic_zero_point_energy_saved_by_D_meV": 89}], "bonds_by_method_Å": {"H#1–N#2": {"r²SCAN": 1.035, "HSE06": 1.033, "PBEsol": 1.051, "RPBE": 1.04}, "H#1···N#3": {"r²SCAN": 2.533, "HSE06": 2.536, "PBEsol": 2.482, "RPBE": 2.475}}, "host_crystal": {"primitive_cell_Å": ["3.1071 0.0000 0.0000", "-1.5536 2.6908 0.0000", "0.0000 0.0000 4.9789"], "supercell_matrices": {"72 sites": [[-3, -1, -1], [3, 1, -1], [0, -3, 1]]}}, "run_times": ["r²SCAN relaxation, force constants and local modes, in VASP, in the small cell (72 atoms): 992 s on 16 vCPUs (AMD EPYC).", "HSE06 relaxation and displacements, in VASP, in the small cell (72 atoms): 761 s on 16 vCPUs (Intel Xeon).", "PBEsol relaxation and displacements, in VASP, in the small cell (72 atoms): 224 s on 16 vCPUs (AMD EPYC).", "RPBE relaxation and displacements, in VASP, in the small cell (72 atoms): 256 s on 16 vCPUs (AMD EPYC).", "r²SCAN single point at another spin, in VASP, in the small cell (72 atoms): 164 s on 16 vCPUs (AMD EPYC)."]}